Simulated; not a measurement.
{"series": "Adsorption of Sn(NMe2)4 on β-Ga₂O₃(010)", "what_changes": "how the surface is ended", "about": "These values are gathered from the members' own records, and the series may have further members that aren't given here. A pair of members is compared in the methods that have both. The methods disagree on it if two put it in opposite orders, each by more than any stated margin, and it's otherwise too close to tell if one is within that margin. Signs are counted likewise. A percentage is null where the mean size is within the margin. Agreement between methods doesn't show that they're right.", "quantities": [{"quantity": "adsorption energy, in eV", "methods_and_checks": ["Plane-wave PAW DFT, with one adsorbate in a periodic slab's cell. A learned potential proposed the poses, r²SCAN+rVV10 relaxed the best, and the other functionals took its lowest structure, which they relaxed again on metals and left as it was elsewhere, so another form may be lower in them. Each value is for the lowest structure found in which the adsorbate stays whole, counted from the clean slab and the free adsorbate, and is negative for binding. A member that reacted in every start, or in effect in its lowest structure, is missing. Reactions weren't searched for and no barrier was calculated, so a member with no remark on a lower product may be only metastable too. Members can also differ in their cell, as each one's coverage shows, and unlike surfaces in their slab's thickness and in how fully they're ended."], "members": [{"member": "bare β-Ga₂O₃(010)", "note": "0.7 per nm²; Sn bonded to the surface's O at 2.06 Å, with 1 Sn–N bond much stretched; counted from a metastable form of the clean slab; its class is unchecked against measurements; its own record has a doubt", "r²SCAN+rVV10": -4.91, "rev-vdW-DF2": -4.17, "RPBE-D3": -3.79, "HSE06-D3": -4.67, "ωB97M-V": -4.84}, {"member": "fluorinated β-Ga₂O₃(010), with 2.9 terminal F and 8.7 bridging F per nm²", "note": "0.7 per nm²; N bonded to the surface's Ga at 2.03 Å; counted from a metastable form of the clean slab; its class is unchecked against measurements", "r²SCAN+rVV10": -3.94, "rev-vdW-DF2": -3.34, "RPBE-D3": -3.0, "HSE06-D3": -3.62, "ωB97M-V": -3.9}, {"member": "hydroxylated β-Ga₂O₃(010), with 5.8 terminal OH and 5.8 bridging OH per nm²", "note": "0.7 per nm²; Sn bonded to the surface's O at 2.21 Å, hydrogen-bonded; counted from a metastable form of the clean slab; its class is unchecked against measurements", "r²SCAN+rVV10": -1.63, "rev-vdW-DF2": -1.24, "RPBE-D3": -1.2, "HSE06-D3": -1.44, "ωB97M-V": -1.54}], "agreement": {"margin": 0.05, "all methods": {"on_each_member's_sign": {"agree": 3, "disagree": 0}, "on_each_pair's_order": {"agree": 3, "disagree": 0}}, "rev-vdW-DF2 against r²SCAN+rVV10": {"on_each_member's_sign": {"agree": 3, "disagree": 0}, "on_each_pair's_order": {"agree": 3, "disagree": 0}, "mean_difference": 0.577, "mean_absolute_difference_as_percent_of_the_mean_size": 16.5, "mean_absolute_difference_in_changes_between_members_as_percent_of_their_mean_size": 10.7}, "RPBE-D3 against r²SCAN+rVV10": {"on_each_member's_sign": {"agree": 3, "disagree": 0}, "on_each_pair's_order": {"agree": 3, "disagree": 0}, "mean_difference": 0.83, "mean_absolute_difference_as_percent_of_the_mean_size": 23.8, "mean_absolute_difference_in_changes_between_members_as_percent_of_their_mean_size": 21.0}, "HSE06-D3 against r²SCAN+rVV10": {"on_each_member's_sign": {"agree": 3, "disagree": 0}, "on_each_pair's_order": {"agree": 3, "disagree": 0}, "mean_difference": 0.25, "mean_absolute_difference_as_percent_of_the_mean_size": 7.2, "mean_absolute_difference_in_changes_between_members_as_percent_of_their_mean_size": 4.0}, "ωB97M-V against r²SCAN+rVV10": {"on_each_member's_sign": {"agree": 3, "disagree": 0}, "on_each_pair's_order": {"agree": 3, "disagree": 0}, "mean_difference": 0.0667, "mean_absolute_difference_as_percent_of_the_mean_size": 1.9, "mean_absolute_difference_in_changes_between_members_as_percent_of_their_mean_size": 1.5}}}]}